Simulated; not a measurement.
{"material": "I4/m Hf₅Te₄(110) on P4/nmm LaSF(001)", "family": "metals on semiconductors and insulators", "design": {"substrate": "LaSF", "film": "Hf5Te4", "fit": 1}, "method": "One abrupt interface between two stoichiometric slabs in vacuum, at 0 K, with the film strained to the substrate. Indices are on the axes of each space group's standard setting. Each crystal was relaxed beforehand in r²SCAN+rVV10 in VASP. The learned potential PET-MAD ranked its faces and endings, and with D3 chose the arrangement, and but for magnetic metals and some other magnets set the film's thinning and inner displacements and each slab's far face, which DFT holds as they are. r²SCAN+rVV10 in our DFT code (PAW, 480 eV, dipole correction) relaxed up to 6 Å on each side of the interface, and the same atoms of each slab alone, for up to three pairs of endings. The values are those of the pair with the highest work of separation less the cost of its two cuts, which is the potential's less what the bare slabs gain in DFT. Band edges are those of the unstrained bulk crystals in HSE06, plus any spin–orbit shift from r²SCAN in VASP, lined up by the atoms' potentials in each slab's middle, and followed to the interface along any field there.", "check_against_measurements": {"summary": "The barriers were compared with published measurements on 249 pairs, whatever face was measured and with a pair's two barriers related by its measured gap, and were 0.45 eV off for electrons and 0.53 for holes (root mean square), with the largest misses on wide gaps. Their differences between two substrates under one metal beat predicting none, though for electrons only narrowly without the gaps of over 5 eV, but those between two metals on one substrate didn't: they were 0.44 eV off against 0.38, though 70% of those measured at 0.2 eV or more had the right sign. The works were compared with those of 62 pairs, mostly from liquid drops on ceramics or glass and then raised by 28% (the median by which the solid metals' calculated surface energies exceed their liquids' measured surface tensions), and were 0.76 J/m² too high on average, most of all on nitrides, SiC and diamond, and their differences were worse than predicting none (1.04 against 0.54 J/m²). The dipole is unchecked. Where two metals' barriers were calculated to differ by 0.65 eV or more, the measured difference was typically a third of that, so a ranking of metals is the calculation's, and may not hold in real contacts. The 25 electron barriers that were calculated at 0.6 eV or less, with 1.5 eV or more for holes, were 0.5 eV too low on average. About a fifth of the library was added after this comparison: most of its magnets, ordered alloys and semimetals, every crystal of over 24 atoms, and those with Pr, Nd or a noble gas. Eleven electron barriers with those metals, seven of them Cr's, were then 0.77 eV off, or 0.43 without Cr on BN, which was 2.2 eV too low. Three more were stopped unfinished.", "properties": {"electron barrier": {"bar": "missed, with an error in a change of substrate of 0.63 eV, against a bar of 0.40 and 1.31 for predicting no change", "least_change_taken_as_resolved": "0.65 eV"}, "hole barrier": {"bar": "missed, with an error in a change of substrate of 0.80 eV, against a bar of 0.40 and 1.71 for predicting no change", "least_change_taken_as_resolved": "0.8 eV"}}, "failed": {"a barrier's change between two metals on one substrate": "an error of 0.44 eV, against a bar of 0.40 and 0.38 for predicting no change", "work of separation": "an error in a change of 1.04 J/m², against a bar of 0.45 and 0.54 for predicting no change"}}, "known_limit": "Against measurements of liquid metals on crystals with a gap, this method's works of separation did worse than predicting no change. They are those of ideal, clean faces, and can be many times the measured ones, above all on diamond, SiC and nitrides.", "warnings": ["Nothing tests how far the two crystals would react in time, or whether this interface could be grown. Other faces, endings or oxygen contents can give very different values."], "caution": "Some of these results are doubtful; see the notes after them.", "substrate": {"formula": "LaSF", "space_group": "P4/nmm", "lattice_lengths_A": [4.039, 4.039, 6.932], "face": "(001)", "cells_in_the_ending": 1, "outer_planes_before_relaxing": "S, La at 0.8 Å, F₂ at 2.4 Å", "on_the_relaxed_bare_face": "each element's outermost atom lies at a depth of 0.0 Å for S, 0.9 Å for La and 2.5 Å for F", "hse06_gap_eV": 2.35, "r2scan_rvv10_gap_without_spin_orbit_coupling_eV": 1.82, "spin_orbit_coupling_included": true, "bare_ionisation_energy_eV": 7.01, "bare_electron_affinity_eV": 4.66}, "film": {"formula": "Hf5Te4", "space_group": "I4/m", "lattice_lengths_A": [10.664, 10.664, 3.773], "face": "(110)", "cells_in_the_ending": 1, "outer_planes_before_relaxing": "HfTe, Te at 0.8 Å, Hf at 2.1 Å, Hf at 2.5 Å", "on_the_relaxed_bare_face": "each element's outermost atom lies at a depth of 0.0 Å for Te and 0.4 Å for Hf", "note": "The lattice lengths are the unstrained crystal's, and the bare levels the strained film's.", "bare_work_function_eV": 3.49}, "fit": "5 cells of Hf₅Te₄(110) on 8 of LaSF(001), with [1-13] along [120], in 130.5 Å² and 234 atoms; the film is strained by −4.2% and −4.3% in the plane and +3.4% along its normal", "values": {"electron_barrier_eV": -0.28, "hole_barrier_eV": 2.63, "work_of_separation_J_per_m2": 0.72, "shortest_distance_across_A": 2.54, "interface_dipole_eV": -0.89}, "standard_errors": {"electron_barrier_eV": 0.28, "hole_barrier_eV": 0.28, "interface_dipole_eV": 0.28}, "definitions": {"electron_barrier_eV": "The substrate's conduction edge less the Fermi level.", "hole_barrier_eV": "The Fermi level less the substrate's valence edge.", "work_of_separation_J_per_m2": "The energy to part the interface into two relaxed slabs, with the film still strained.", "shortest_distance_across_A": "The shortest distance between an atom of the substrate and one of the film.", "interface_dipole_eV": "How far joining raises the film's levels against the substrate's, from where a common vacuum level puts them.", "standard_errors": "Rough allowances for tied endings, a field in a slab, charge in r²SCAN's bands or a semimetal's gap on the k-mesh. They aren't statistical, and leave out the method's own error."}, "search": ["the learned potential PET-MAD, with D3's dispersion, relaxed 32 placings, and has a work of separation of 0.85 J/m² for this one", "LaSF ends, before relaxing and in one cell of its face, in S, La at 0.8 Å, F₂ at 2.4 Å", "Hf₅Te₄ ends, before relaxing and in one cell of its face, in HfTe, Te at 0.8 Å, Hf at 2.1 Å, Hf at 2.5 Å"], "other_endings": [], "bonding": "shortest distance across 2.54 Å (Hf–S, the film's atom first); contacts within 1.17 times their covalent radii and 0.7 Å of both atoms' shortest: Hf–S 4.6 per nm² at 2.54–2.93 Å, Te–La 1.5 per nm² at 3.58–3.64 Å", "structure": {"cell_A": [[4.039, 8.077, 0.0], [-12.116, 8.077, 0.0], [0.0, 0.0, 48.0]], "symbols": "S La F F La S S La F F La S S La F F La S S La F F La S S La F F La S S La F F La S S La F F La S S La F F La S S La F F La S S La F F La S S La F F La S S La F F La S S La F F La S S La F F La S S La F F La S S La F F La S S La F F La S S La F F La S S La F F La S S La F F La S S La F F La S S La F F La S S La F F La S S La F F La S Te Hf Te Hf Hf Hf Te Hf Te Te Hf Te Hf Hf Hf Te Hf Te Te Hf Te Hf Hf Hf Te Hf Te Te Hf Te Hf Hf Hf Te Hf Te Te Hf Te Hf Hf Hf Te Hf Te Te Hf Te Hf Hf Hf Te Hf Te Te Hf Te Hf Hf Hf Te Hf Te Te Hf Te Hf Hf Hf Te Hf Te Te Hf Te Hf Hf Hf Te Hf Te Te Hf Te Hf Hf Hf Te Hf Te", "substrate_atoms": 144, "positions_from_the_learned_potential_A": [[-6.06, 8.08, 6.75], [-8.07, 10.09, 7.65], [-8.07, 8.07, 9.26], [-6.06, 10.09, 9.26], [-6.06, 8.08, 10.87], [-8.08, 10.1, 11.69], [-6.06, 8.08, 13.8], [-8.08, 10.1, 14.62], [-8.08, 8.08, 16.21], [-6.06, 10.1, 16.21], [-6.06, 8.08, 17.8], [-8.08, 10.1, 18.62], [-6.06, 8.08, 20.73], [-8.07, 10.08, 21.51], [-8.04, 8.0, 23.2], [-5.96, 10.06, 23.16], [-6.04, 8.11, 24.79], [-8.0, 10.11, 25.46], [-6.06, 12.12, 6.75], [-8.07, 14.13, 7.65], [-8.07, 12.11, 9.26], [-6.06, 14.13, 9.26], [-6.06, 12.11, 10.87], [-8.08, 14.14, 11.69], [-6.06, 12.12, 13.8], [-8.08, 14.14, 14.62], [-8.08, 12.12, 16.21], [-6.06, 14.14, 16.21], [-6.06, 12.12, 17.8], [-8.08, 14.14, 18.62], [-6.06, 12.12, 20.73], [-8.09, 14.14, 21.5], [-8.1, 12.13, 23.09], [-6.06, 14.13, 23.14], [-6.11, 12.11, 24.64], [-8.12, 14.12, 25.58], [-2.02, 4.04, 6.75], [-4.03, 6.05, 7.65], [-4.03, 4.03, 9.26], [-2.02, 6.05, 9.26], [-2.02, 4.04, 10.87], [-4.04, 6.06, 11.69], [-2.02, 4.04, 13.8], [-4.04, 6.06, 14.62], [-4.04, 4.04, 16.21], [-2.02, 6.06, 16.21], [-2.02, 4.04, 17.8], [-4.04, 6.06, 18.62], [-2.02, 4.04, 20.73], [-4.05, 6.08, 21.48], [-4.1, 4.15, 23.15], [-2.03, 6.07, 23.13], [-2.1, 4.03, 24.6], [-3.81, 6.22, 25.86], [-2.02, 8.08, 6.75], [-4.03, 10.09, 7.65], [-4.03, 8.07, 9.26], [-2.02, 10.09, 9.26], [-2.02, 8.08, 10.87], [-4.04, 10.1, 11.69], [-2.02, 8.08, 13.8], [-4.04, 10.1, 14.62], [-4.04, 8.08, 16.21], [-2.02, 10.1, 16.21], [-2.02, 8.08, 17.8], [-4.04, 10.1, 18.62], [-2.02, 8.08, 20.73], [-4.03, 10.11, 21.48], [-4.06, 8.09, 23.22], [-2.06, 10.15, 23.16], [-2.0, 8.11, 24.63], [-4.0, 10.14, 25.74], [-6.06, 4.04, 6.75], [-8.07, 6.05, 7.65], [-4.03, 12.11, 9.26], [-6.06, 6.05, 9.26], [-6.06, 4.04, 10.87], [-8.08, 6.06, 11.69], [-6.06, 4.04, 13.8], [-8.08, 6.06, 14.62], [-4.04, 12.12, 16.21], [-6.06, 6.06, 16.21], [-6.06, 4.04, 17.8], [-8.08, 6.06, 18.62], [-6.06, 4.04, 20.73], [-8.07, 6.05, 21.5], [-4.01, 12.13, 23.21], [-6.04, 6.08, 23.31], [-6.05, 4.05, 24.77], [-8.27, 5.97, 25.71], [-10.09, 8.08, 6.75], [0.0, 2.01, 7.65], [-8.07, 16.15, 9.26], [-10.09, 10.09, 9.26], [-10.09, 8.08, 10.87], [0.0, 2.02, 11.69], [-10.1, 8.08, 13.8], [0.0, 2.02, 14.62], [0.0, 0.0, 16.21], [-10.1, 10.1, 16.21], [-10.1, 8.08, 17.8], [0.0, 2.02, 18.62], [-10.1, 8.08, 20.73], [0.02, 2.02, 21.49], [-0.0, 0.05, 23.24], [-10.14, 10.08, 23.19], [-10.08, 8.05, 24.69], [0.14, 2.04, 25.99], [-10.09, 12.12, 6.75], [0.0, 6.05, 7.65], [0.01, 4.03, 9.26], [2.02, 6.05, 9.26], [-10.09, 12.11, 10.87], [0.0, 6.06, 11.69], [2.02, 4.04, 13.8], [0.0, 6.06, 14.62], [0.0, 4.04, 16.21], [2.02, 6.06, 16.21], [2.02, 4.04, 17.8], [0.0, 6.06, 18.62], [2.02, 4.04, 20.73], [0.01, 6.04, 21.49], [0.02, 4.0, 23.23], [1.93, 6.05, 23.23], [-10.04, 12.09, 24.74], [-0.32, 5.83, 25.8], [2.02, 8.08, 6.75], [0.0, 10.09, 7.65], [0.01, 8.07, 9.26], [-2.02, 2.02, 9.26], [2.02, 8.08, 10.87], [-0.0, 10.1, 11.69], [2.02, 8.08, 13.8], [-0.0, 10.1, 14.62], [0.0, 8.08, 16.21], [-2.02, 2.02, 16.21], [2.02, 8.08, 17.8], [-0.0, 10.1, 18.62], [2.02, 8.08, 20.73], [0.01, 10.09, 21.5], [0.04, 7.97, 23.21], [-1.89, 1.96, 23.18], [2.05, 8.05, 24.76], [0.08, 10.13, 25.4], [-1.47, 3.36, 41.25], [-2.0, 9.15, 40.84], [-4.97, 3.63, 40.51], [-2.82, 4.7, 39.02], [-1.53, 7.37, 38.54], [-0.25, 10.03, 38.19], [-2.08, 3.05, 36.77], [-1.1, 5.57, 35.99], [-1.56, 11.39, 35.97], [-2.3, 4.97, 33.42], [-2.76, 10.8, 33.4], [-0.14, 10.1, 32.75], [-2.0, 3.11, 31.27], [-2.33, 8.94, 30.87], [-5.09, 3.5, 30.43], [-2.87, 4.54, 28.96], [-0.23, 4.0, 28.02], [-0.9, 9.55, 28.32], [-3.09, 6.59, 41.25], [-3.62, 12.38, 40.84], [-6.59, 6.86, 40.51], [-4.43, 7.93, 39.02], [-3.15, 10.6, 38.54], [-5.9, 5.18, 38.19], [-3.7, 6.28, 36.77], [-2.71, 8.8, 35.99], [-7.21, 6.55, 35.97], [-3.91, 8.2, 33.42], [-8.41, 5.95, 33.4], [-5.8, 5.24, 32.65], [-3.59, 6.28, 31.2], [-3.93, 12.23, 30.8], [-6.69, 6.81, 30.38], [-4.44, 7.86, 28.93], [-1.85, 6.89, 27.95], [-6.33, 4.86, 28.24], [-4.7, 9.82, 41.25], [-9.27, 7.53, 40.84], [-8.21, 10.09, 40.51], [-6.05, 11.16, 39.02], [-4.76, 13.83, 38.54], [-7.51, 8.41, 38.19], [-5.31, 9.51, 36.77], [-4.33, 12.03, 35.99], [-8.83, 9.78, 35.97], [-5.53, 11.43, 33.42], [-10.03, 9.18, 33.4], [-7.39, 8.48, 32.65], [-5.2, 9.58, 31.17], [-9.56, 7.43, 30.82], [-8.27, 10.11, 30.42], [-6.11, 11.23, 28.87], [-3.53, 10.41, 28.26], [-8.04, 8.28, 28.27], [-6.32, 13.05, 41.25], [1.23, 2.69, 40.84], [2.29, 5.24, 40.51], [-7.66, 14.39, 39.02], [-10.42, 8.98, 38.54], [-9.13, 11.64, 38.19], [-6.93, 12.74, 36.77], [-9.98, 7.18, 35.99], [1.68, 4.93, 35.97], [-7.14, 14.67, 33.42], [0.47, 4.33, 33.4], [-9.01, 11.7, 32.71], [-6.79, 12.83, 31.22], [0.93, 2.59, 30.78], [2.28, 5.23, 30.48], [-7.65, 14.46, 28.98], [-5.01, 13.75, 28.24], [-9.58, 11.54, 28.24], [-11.97, 8.2, 41.25], [-0.39, 5.92, 40.84], [0.68, 8.47, 40.51], [-1.2, 1.47, 39.02], [0.08, 4.13, 38.54], [1.37, 6.8, 38.19], [3.57, 7.89, 36.77], [0.52, 2.34, 35.99], [0.06, 8.16, 35.97], [-0.68, 1.74, 33.42], [-1.14, 7.57, 33.4], [1.49, 6.86, 32.7], [3.7, 7.99, 31.24], [-0.7, 5.74, 30.79], [0.57, 8.46, 30.52], [-1.3, 1.5, 29.01], [-10.82, 9.0, 28.24], [0.97, 6.61, 28.43]], "relaxed_positions_A": [[-6.06, 8.08, 6.75], [-8.07, 10.09, 7.65], [-8.07, 8.07, 9.26], [-6.06, 10.09, 9.26], [-6.06, 8.08, 10.87], [-8.08, 10.1, 11.69], [-6.06, 8.08, 13.8], [-8.08, 10.1, 14.62], [-8.08, 8.08, 16.21], [-6.06, 10.1, 16.21], [-6.06, 8.08, 17.8], [-8.08, 10.1, 18.62], [-6.06, 8.08, 20.73], [-8.09, 10.08, 21.51], [-8.08, 7.99, 23.15], [-5.99, 10.07, 23.13], [-6.09, 8.06, 24.68], [-8.05, 10.08, 25.42], [-6.06, 12.12, 6.75], [-8.07, 14.13, 7.65], [-8.07, 12.11, 9.26], [-6.06, 14.13, 9.26], [-6.06, 12.11, 10.87], [-8.08, 14.14, 11.69], [-6.06, 12.12, 13.8], [-8.08, 14.14, 14.62], [-8.08, 12.12, 16.21], [-6.06, 14.14, 16.21], [-6.06, 12.12, 17.8], [-8.08, 14.14, 18.62], [-6.06, 12.12, 20.73], [-8.09, 14.14, 21.5], [-8.12, 12.11, 23.08], [-6.08, 14.12, 23.12], [-6.13, 12.09, 24.61], [-8.15, 14.07, 25.54], [-2.02, 4.04, 6.75], [-4.03, 6.05, 7.65], [-4.03, 4.03, 9.26], [-2.02, 6.05, 9.26], [-2.02, 4.04, 10.87], [-4.04, 6.06, 11.69], [-2.02, 4.04, 13.8], [-4.04, 6.06, 14.62], [-4.04, 4.04, 16.21], [-2.02, 6.06, 16.21], [-2.02, 4.04, 17.8], [-4.04, 6.06, 18.62], [-2.02, 4.04, 20.73], [-4.06, 6.07, 21.48], [-4.11, 4.09, 23.09], [-2.04, 6.05, 23.12], [-2.14, 4.01, 24.56], [-4.08, 6.08, 25.62], [-2.02, 8.08, 6.75], [-4.03, 10.09, 7.65], [-4.03, 8.07, 9.26], [-2.02, 10.09, 9.26], [-2.02, 8.08, 10.87], [-4.04, 10.1, 11.69], [-2.02, 8.08, 13.8], [-4.04, 10.1, 14.62], [-4.04, 8.08, 16.21], [-2.02, 10.1, 16.21], [-2.02, 8.08, 17.8], [-4.04, 10.1, 18.62], [-2.02, 8.08, 20.73], [-4.04, 10.1, 21.48], [-4.09, 8.11, 23.17], [-2.09, 10.11, 23.16], [-2.08, 8.06, 24.68], [-4.05, 10.12, 25.7], [-6.06, 4.04, 6.75], [-8.07, 6.05, 7.65], [-4.03, 12.11, 9.26], [-6.06, 6.05, 9.26], [-6.06, 4.04, 10.87], [-8.08, 6.06, 11.69], [-6.06, 4.04, 13.8], [-8.08, 6.06, 14.62], [-4.04, 12.12, 16.21], [-6.06, 6.06, 16.21], [-6.06, 4.04, 17.8], [-8.08, 6.06, 18.62], [-6.06, 4.04, 20.73], [-8.09, 6.05, 21.48], [-4.04, 12.11, 23.18], [-6.13, 6.06, 23.2], [-6.07, 4.05, 24.71], [-8.27, 5.99, 25.66], [-10.09, 8.08, 6.75], [0.0, 2.01, 7.65], [-8.07, 16.15, 9.26], [-10.09, 10.09, 9.26], [-10.09, 8.08, 10.87], [0.0, 2.02, 11.69], [-10.1, 8.08, 13.8], [0.0, 2.02, 14.62], [0.0, 0.0, 16.21], [-10.1, 10.1, 16.21], [-10.1, 8.08, 17.8], [0.0, 2.02, 18.62], [-10.1, 8.08, 20.73], [0.01, 2.02, 21.48], [-0.05, 0.03, 23.22], [-10.18, 10.09, 23.17], [-10.13, 8.04, 24.7], [0.15, 2.01, 26.0], [-10.09, 12.12, 6.75], [0.0, 6.05, 7.65], [0.01, 4.03, 9.26], [2.02, 6.05, 9.26], [-10.09, 12.11, 10.87], [0.0, 6.06, 11.69], [2.02, 4.04, 13.8], [0.0, 6.06, 14.62], [0.0, 4.04, 16.21], [2.02, 6.06, 16.21], [2.02, 4.04, 17.8], [0.0, 6.06, 18.62], [2.02, 4.04, 20.73], [-0.01, 6.04, 21.49], [-0.01, 4.01, 23.27], [1.88, 6.04, 23.24], [-10.06, 12.06, 24.72], [-0.48, 5.83, 25.95], [2.02, 8.08, 6.75], [0.0, 10.09, 7.65], [0.01, 8.07, 9.26], [-2.02, 2.02, 9.26], [2.02, 8.08, 10.87], [0.0, 10.1, 11.69], [2.02, 8.08, 13.8], [0.0, 10.1, 14.62], [0.0, 8.08, 16.21], [-2.02, 2.02, 16.21], [2.02, 8.08, 17.8], [0.0, 10.1, 18.62], [2.02, 8.08, 20.73], [-0.02, 10.08, 21.52], [0.0, 7.93, 23.23], [-1.9, 1.95, 23.17], [2.02, 8.03, 24.73], [0.06, 10.09, 25.37], [-1.34, 3.44, 41.31], [-1.87, 9.23, 40.9], [-4.84, 3.71, 40.57], [-2.69, 4.78, 39.08], [-1.4, 7.45, 38.6], [-0.11, 10.11, 38.25], [-1.95, 3.13, 36.83], [-0.96, 5.65, 36.05], [-1.42, 11.48, 36.03], [-2.17, 5.06, 33.48], [-2.63, 10.88, 33.46], [-0.0, 10.19, 32.79], [-1.87, 3.19, 31.31], [-2.21, 9.04, 30.92], [-4.95, 3.63, 30.51], [-2.78, 4.64, 28.97], [-0.14, 4.07, 28.07], [-0.73, 9.73, 28.41], [-2.96, 6.67, 41.31], [-3.49, 12.46, 40.9], [-6.46, 6.94, 40.57], [-4.3, 8.01, 39.08], [-3.02, 10.68, 38.6], [-5.77, 5.27, 38.25], [-3.57, 6.36, 36.83], [-2.58, 8.88, 36.05], [-7.08, 6.63, 36.03], [-3.78, 8.29, 33.48], [-8.28, 6.03, 33.46], [-5.66, 5.33, 32.72], [-3.46, 6.35, 31.27], [-3.82, 12.31, 30.82], [-6.55, 6.86, 30.46], [-4.34, 7.89, 29.0], [-1.68, 7.09, 28.21], [-6.32, 4.87, 28.25], [-4.57, 9.9, 41.31], [-9.14, 7.62, 40.9], [-8.07, 10.17, 40.57], [-5.92, 11.25, 39.08], [-4.63, 13.91, 38.6], [-7.38, 8.5, 38.25], [-5.18, 9.59, 36.83], [-4.19, 12.11, 36.05], [-8.69, 9.86, 36.03], [-5.4, 11.52, 33.48], [-9.9, 9.26, 33.46], [-7.27, 8.57, 32.68], [-5.08, 9.67, 31.22], [-9.44, 7.52, 30.87], [-8.13, 10.23, 30.44], [-5.95, 11.34, 28.88], [-3.4, 10.33, 28.16], [-7.86, 8.36, 28.33], [-6.19, 13.13, 41.31], [1.36, 2.77, 40.9], [2.43, 5.32, 40.57], [-7.53, 14.48, 39.08], [-10.29, 9.06, 38.6], [-9.0, 11.73, 38.25], [-6.8, 12.82, 36.83], [-9.85, 7.27, 36.05], [1.81, 5.02, 36.03], [-7.01, 14.75, 33.48], [0.6, 4.42, 33.46], [-8.87, 11.79, 32.74], [-6.67, 12.91, 31.27], [1.05, 2.66, 30.82], [2.41, 5.29, 30.49], [-7.54, 14.54, 29.02], [-4.99, 13.95, 28.15], [-9.49, 11.61, 28.22], [-11.84, 8.29, 41.31], [-0.26, 6.0, 40.9], [0.81, 8.55, 40.57], [-1.07, 1.55, 39.08], [0.21, 4.22, 38.6], [1.5, 6.88, 38.25], [3.7, 7.97, 36.83], [0.65, 2.42, 36.05], [0.19, 8.25, 36.03], [-0.55, 1.82, 33.48], [-1.01, 7.65, 33.46], [1.63, 6.93, 32.75], [3.83, 8.07, 31.31], [-0.55, 5.81, 30.82], [0.7, 8.53, 30.57], [-1.18, 1.56, 29.07], [-10.68, 9.03, 28.26], [1.14, 6.72, 28.4]], "largest_force_eV_per_A": 0.056}, "notes_on_the_results": {"warnings": ["The Fermi level has reached r²SCAN's own conduction band, whose carriers hold it back, so the barriers are less sure. The edges are read just behind the relaxed atoms.", "A negative barrier's size isn't reliable, since the edges were corrected after the charge had settled, and the k-mesh misses the band's extremum. It means that there is little or no barrier, and that the other is about the gap."]}, "run_times": ["structure search with the learned potential PET-MAD and D3 (234 atoms): 368 s on 16 vCPUs (AMD EPYC).", "r²SCAN+rVV10 potentials and edges of a bulk crystal in our DFT code (6 atoms): 9 s on 16 vCPUs (Intel Xeon).", "HSE06 band edges of a bulk crystal in our DFT code (6 atoms): 19 s on 16 vCPUs (Intel Xeon).", "r²SCAN+rVV10 relaxation of a slab in our DFT code, 3 runs (90 to 234 atoms): 82 to 2,114 s each on 16 vCPUs (Intel Xeon).", "r²SCAN+rVV10 single point of a slab in our DFT code (234 atoms): 418 s on 60 vCPUs (Intel Xeon).", "r²SCAN+rVV10 single point of a slab in our DFT code, 2 runs (90 to 144 atoms): 100 to 231 s each on 16 vCPUs (Intel Xeon)."]}